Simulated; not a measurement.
{"series": "Core-level shifts of the host's atoms around a guest on a site of Hf next to La on a site of Hf in Hf₀.₅Zr₀.₅O₂ in hafnia's polar orthorhombic form, with Hf and Zr in alternate (001) planes", "what_changes": "the guest and the charge, and with them at times the shape or the kind of site", "about": "These values are gathered from the members' own records, and the series may have further members that aren't given here. A pair of members is compared in the methods that have both. The methods disagree on it if two put it in opposite orders, each by more than any stated margin, and it's otherwise too close to tell if one is within that margin. Signs are counted likewise. A percentage is null where the mean size is within the margin. Agreement between methods doesn't show that they're right.", "quantities": [{"quantity": "the O 1s shift of any O that is bonded to H, or else of the defect's own O, or else of the one whose bonds it changes most, or if our count of bonds finds none, of the one within 5.5 Å that has the largest initial-state shift, against its own site in the perfect crystal (or, if it's on none, the mean of the sites), in eV", "methods_and_checks": ["Each is a ΔSCF shift in VASP, with a whole core hole, on r²SCAN's structure in a cell of 144 sites, and is positive for a higher binding energy. A small v is a vacancy. This method missed its lab check: r²SCAN's shifts of hosts' atoms were a mean 56% off those measured for the same bonds at surfaces, at interfaces and in films, mostly too large at charged defects and too small at neutral ones, and its shifts of guests were 89% off. That of Si–H in silicon had the wrong sign, and no metal's line was checked."], "members": [{"member": "Al_Hf–La_Hf(-2)", "note": "The O is on or near a site of its own, 1.8 Å from the nearest part of the defect, and has 1 Al at 1.85 Å, 1 Zr at 2.04 Å and 1 La at 2.31 Å.", "r²SCAN": -0.53, "HSE06": -0.56, "PBEsol": -0.5}, {"member": "Ga_Hf–La_Hf(-2)", "note": "The O is on or near a site of its own, 1.9 Å from the nearest part of the defect, and has 1 Ga at 1.91 Å, 1 Zr at 2.04 Å and 1 La at 2.30 Å.", "r²SCAN": -0.51, "HSE06": -0.53, "PBEsol": -0.46}], "agreement": {"margin": 0.1, "all methods": {"on_each_member's_sign": {"agree": 2, "disagree": 0}, "on_each_pair's_order": {"agree": 0, "disagree": 0, "too_close_to_tell": 1}}, "HSE06 against r²SCAN": {"on_each_member's_sign": {"agree": 2, "disagree": 0}, "on_each_pair's_order": {"agree": 0, "disagree": 0, "too_close_to_tell": 1}, "mean_difference": -0.025, "mean_absolute_difference_as_percent_of_the_mean_size": 4.8, "mean_absolute_difference_in_changes_between_members_as_percent_of_their_mean_size": null}, "PBEsol against r²SCAN": {"on_each_member's_sign": {"agree": 2, "disagree": 0}, "on_each_pair's_order": {"agree": 0, "disagree": 0, "too_close_to_tell": 1}, "mean_difference": 0.04, "mean_absolute_difference_as_percent_of_the_mean_size": 7.7, "mean_absolute_difference_in_changes_between_members_as_percent_of_their_mean_size": null}}}]}